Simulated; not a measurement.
{"property": "nucleation of a metal on a surface: a small cluster, flat against heaped", "metal": "Mn", "atoms": 5, "substrate": "TiN(111), with a full layer of F in the places of the next N", "series": ["Mn clusters on TiN(111), with a full layer of F in the places of the next N, by the number of atoms", "Clusters of 5 atoms on TiN(111), with a full layer of F in the places of the next N, by the metal", "Clusters of 5 Mn atoms, by the substrate"], "slab": "The slab was cut from the bulk crystal, with 7 atomic layers, of which 4 are Ti. The lowest 3 are held at the bulk's places. A held layer of O covers its back. Its cell has 108 atoms. The full, ordered layer is an idealised ending.", "method": "Plane-wave PAW DFT, with a dipole correction, a 3×3 k-mesh and 0.15 eV of Gaussian smearing, from which the energies are extrapolated to none. r²SCAN+rVV10 (cutoff 570 eV) chose the structures. RPBE (510 eV) and PBEsol (510 eV) relaxed those again wherever they give a value, with no wider search. All are on r²SCAN+rVV10's lattice. In the DFT code each final energy had a search for lower electronic states with collinear spins, which doesn't try every magnetic order. There is no spin–orbit, zero-point or thermal term, and no vibrations were calculated. The free atom is in each method's lowest state, which needn't be the real atom's.", "search": "The learned potentials PET-MAD-S v1.6.0 and PET-OMat-S v1.0.0 (with D3) and a third one relaxed 486 random, grown and altered starts, and any that split or came within 4.3 Å of its periodic image was dropped. r²SCAN+rVV10 at 450 eV on a 2×2 k-mesh shifted off Γ began to relax 19 of their low structures, and went on with 9, of which 4 had the full settings. A potential also chose some of the relaxations' steps, but every structure here ends on DFT's own forces (at most 0.06 eV/Å, or 0.08 in the other relaxed methods).", "definitions": "A cluster is heaped if an atom sits on top of others, or stands over 1.2 Å above one and clearly further from the slab, so an upright one counts. Any other is called flat, and can be tilted, puckered or even three-dimensional. Either may be a saddle. One under which a bond of the slab has parted counts apart, as reacted. Reactions, alloying and defects weren't searched for. But for their difference, the energies are of the lower of flat and heaped, and a positive binding is a gain.", "known_errors": "This method missed our own marks against measurements. In r²SCAN+rVV10, dimers' binding on metals had a median error of 47% (0.09 eV; always guessing the measured median gives 34%), too strong in 6 of 14, with the right sign in 10 of 11 changes over 0.1 eV. Lone atoms' binding, nearly all on metals, had a median error of 26% (0.53 eV; always guessing the measured median gives 15%), too strong in 21 of 26, with the right sign in 48 of 62 changes over 0.1 eV. Whether the flat cluster of six is the lower gave the observed wetting in 50 of 59 pairs, and wrongly said 'wets' in 9 and 'does not wet' in 0, while guessing that metals alone are wetted gets 50. No nitride, silica or passivated face was among these. A search of twice the effort from another seed, on 25 random pairs of this sort, ended over 0.1 eV lower for 8 of 129 structures and as much higher for 1 (by at most 1.2 eV, or 11% of that one's binding against free atoms). It found 6 forms that the first hadn't, and missed 3. With a denser mesh (and a metal one layer thicker) or a wider sheet, the binding per atom of 12 clusters of four against free atoms moved by at most 0.09 eV (2%). Heaped less flat moved by at most 0.11 eV (10% of its mean size), but for one case whose new search missed the lowest heap, by 2.0 eV.", "doubts": ["Some of these results are doubtful; see the notes after them."], "energies_eV": {"heaped less flat, for the whole cluster (positive if flat is lower)": {"r²SCAN+rVV10": -0.85, "PBEsol": -1.32}, "binding per atom, against lone adatoms": {"r²SCAN+rVV10": 1.32, "PBEsol": 1.7}, "binding of the last atom, against a lone adatom": {"r²SCAN+rVV10": 1.84, "PBEsol": 2.69}, "binding per atom, against free atoms": {"r²SCAN+rVV10": 1.47, "RPBE": 1.25, "PBEsol": 1.81}, "binding against two clusters, of 3 and 2 atoms": {"r²SCAN+rVV10": 2.68, "RPBE": 2.89, "PBEsol": 3.88}}, "agreement_on_the_sign": {"heaped less flat, for the whole cluster (positive if flat is lower)": "all 2 methods agree", "binding per atom, against lone adatoms": "all 2 methods agree"}, "changes_of_form": ["In RPBE the flat cluster became heaped."], "reacted_over_the_lowest_intact_in_r²SCAN+rVV10_eV": -0.74, "structures_in_r²SCAN+rVV10": {"surface_cell_ang": [[10.35, 0.0], [-5.17, 8.96]], "flat": {"shape": "planar", "raised_atoms": 0, "distances_between_neighbours_ang": [2.64, 2.7, 2.71, 2.71, 2.71, 2.72, 2.82], "each_atom's_nearest_in_the_slab_ang": ["F 2.28", "F 2.28", "F 2.24", "F 2.25", "F 2.27"], "heights_over_the_clean_slab's_highest_atom_but_H_ang": [2.38, 2.29, 2.36, 2.39, 2.4], "largest_move_of_a_slab_atom_but_H_ang": 0.17, "bader_charge_e": 1.21, "atoms'_Hirshfeld_moments_muB": [4.2, 4.5, -4.6, -4.9, 4.8], "moment_of_the_cell_muB": 4.1, "work_function_eV": 3.67, "binding_within_the_cluster_lifted_off_and_frozen_eV": 4.72, "binding_of_that_frozen_cluster_to_the_slab_eV": 1.76, "distance_to_its_periodic_image_ang": 5.6, "atoms_from_its_middle_ang": ["Mn -0.43 -0.77 0.01", "Mn -0.45 1.95 -0.07", "Mn 1.86 0.53 0.00", "Mn 1.87 -2.18 0.03", "Mn -2.85 0.46 0.03"], "nearest_slab_atoms_ang": ["F 2.11 0.64 -2.22", "F 2.08 -2.43 -2.20", "F -3.12 0.57 -2.22", "F -0.54 2.13 -2.34", "F -0.58 -0.92 -2.26"]}, "heaped": {"shape": "three-dimensional", "raised_atoms": 2, "distances_between_neighbours_ang": [2.6, 2.62, 2.63, 2.63, 2.65, 2.65, 2.72, 2.72, 2.77], "each_atom's_nearest_in_the_slab_ang": ["F 2.10", "F 4.56", "F 2.10", "F 2.12", "F 3.84"], "heights_over_the_clean_slab's_highest_atom_but_H_ang": [2.26, 4.35, 2.26, 2.27, 3.7], "largest_move_of_a_slab_atom_but_H_ang": 0.22, "bader_charge_e": 0.99, "atoms'_Hirshfeld_moments_muB": [4.2, -4.5, 4.2, 4.5, -4.7], "moment_of_the_cell_muB": 3.9, "work_function_eV": 3.31, "binding_within_the_cluster_lifted_off_and_frozen_eV": 5.83, "binding_of_that_frozen_cluster_to_the_slab_eV": 1.5, "distance_to_its_periodic_image_ang": 6.4, "atoms_from_its_middle_ang": ["Mn 1.06 0.93 -0.71", "Mn 0.26 -0.45 1.39", "Mn -1.34 -0.45 -0.71", "Mn 1.03 -1.78 -0.70", "Mn -1.01 1.75 0.73"], "nearest_slab_atoms_ang": ["F -1.57 -0.50 -2.80", "F 1.22 1.11 -2.79", "F 1.22 -2.10 -2.79"]}, "reacted": {"shape": "planar", "distances_between_neighbours_ang": [2.39, 2.45, 2.47, 2.49, 2.56, 2.67, 2.67], "each_atom's_nearest_in_the_slab_ang": ["F 1.87", "F 1.96", "F 1.85", "F 1.90", "F 1.93, F 1.99"], "heights_over_the_clean_slab's_highest_atom_but_H_ang": [1.21, 1.08, 1.01, 1.19, 1.28], "slab_bonds_parted": {"F–Ti": 9}, "largest_move_of_a_slab_atom_but_H_ang": 2.76, "bader_charge_e": 1.47, "atoms'_Hirshfeld_moments_muB": [4.0, -3.7, -3.4, 4.1, -4.2], "moment_of_the_cell_muB": -2.8, "work_function_eV": 4.09, "distance_to_its_periodic_image_ang": 6.1, "atoms_from_its_middle_ang": ["Mn -1.66 0.62 0.06", "Mn 0.52 -0.93 -0.08", "Mn 0.45 1.74 -0.14", "Mn 2.55 0.44 0.03", "Mn -1.86 -1.86 0.13"], "nearest_slab_atoms_ang": ["F 1.35 3.35 0.01", "F -3.53 0.56 -0.04", "F 4.31 0.52 -0.67", "F -2.47 -3.48 -0.71", "F -0.19 -2.33 1.11", "Ti 1.48 0.49 -2.41", "Ti -1.06 1.99 -2.40", "Ti 1.48 3.36 -2.12", "Ti -1.06 -0.96 -2.37", "Ti -3.54 0.47 -2.13", "Ti 1.48 -2.41 -2.38", "Ti -3.52 -2.51 -2.33", "Ti 4.03 -0.92 -2.33", "F -4.62 -1.27 -1.21", "Ti 4.05 1.86 -2.34", "F -2.00 3.58 -1.19", "Ti -1.11 -3.89 -2.32", "F 0.71 -4.00 -1.19", "F 3.25 -2.57 -1.19", "F 3.49 3.38 -1.21"]}}, "lone_adatom": {"binding_against_the_free_atom_eV": {"r²SCAN+rVV10": 0.15, "PBEsol": 0.11}, "in_r²SCAN+rVV10": {"each_atom's_nearest_in_the_slab_ang": ["F 2.29"], "heights_over_the_clean_slab's_highest_atom_but_H_ang": [2.38], "largest_move_of_a_slab_atom_but_H_ang": 0.1, "bader_charge_e": 0.33, "atoms'_Hirshfeld_moments_muB": [5.2], "moment_of_the_cell_muB": 5.2, "work_function_eV": 4.1}}, "free_atom's_unpaired_electrons": {"r²SCAN+rVV10": 5.0, "RPBE": 5.0, "PBEsol": 5.0}, "clean_slab_in_r²SCAN+rVV10": {"work_function_eV": 4.28}, "other_runs": "Those of the lone adatom, the clean slab and the other references are in this pair's record of two atoms, and each smaller cluster's in its own.", "notes_on_the_results": {"doubts": ["With 5 Mn a learned potential gave a lower structure that came too near its periodic image, such as an endless chain, so a larger cell may hold a lower and longer shape.", "With 3, 4 and 5 Mn a reacted structure lies lower in r²SCAN+rVV10, so the intact ones that the energies use are only metastable.", "The program questioned the state or energy of the flat cluster of 4 in r²SCAN+rVV10 (unconfirmed_state)."]}, "run_times": ["relaxations with a learned potential, and not DFT, 5 runs (113 atoms): 2 to 19 s each on one shared H100.", "search for a cluster's structures on the learned potential PET-MAD-S v1.6.0 (113 atoms): 956 s on 8 vCPUs (Intel Xeon).", "search for a cluster's structures on the learned potential PET-OMat-S v1.0.0 (113 atoms): 924 s on 8 vCPUs (AMD EPYC).", "r²SCAN+rVV10 points of a first look at a cluster, in the DFT code, 8 runs (113 atoms): 18 to 21 s each on one H100.", "r²SCAN+rVV10 points of a first look at a cluster (first steps chosen on PET-OMat-S v1.0.0, corrected to them), in the DFT code, 7 runs (113 atoms): 25 to 30 s each on one H100.", "r²SCAN+rVV10 points of a first look at a cluster (first steps chosen on PET-MAD-S v1.6.0, corrected to them), in the DFT code, 4 runs (113 atoms): 31 to 34 s each on one H100.", "r²SCAN+rVV10 points that relax a cluster (first steps chosen on PET-OMat-S v1.0.0, corrected to them), in the DFT code, 3 runs (113 atoms): 24 to 25 s each on one H100.", "r²SCAN+rVV10 points that relax a cluster, in the DFT code, 3 runs (113 atoms): 14 to 20 s each on one H100.", "r²SCAN+rVV10 points that relax a cluster (first steps chosen on PET-MAD-S v1.6.0, corrected to them), in the DFT code (113 atoms): 62 s on one H100.", "r²SCAN+rVV10 points that relax a cluster, with the search for lower states, in the DFT code, 3 runs (113 atoms): 195 to 273 s each on one H100.", "r²SCAN+rVV10 points that relax a cluster, with the search for lower states (first steps chosen on PET-MAD-S v1.6.0, corrected to them), in the DFT code (113 atoms): 150 s on one H100.", "RPBE points that relax a cluster, with the search for lower states, in the DFT code, 3 runs (113 atoms): 83 to 135 s each on one H100.", "PBEsol points that relax a cluster, with the search for lower states, in the DFT code, 2 runs (113 atoms): 102 to 119 s each on one H100.", "r²SCAN+rVV10 single points of a cluster lifted off its slab, with the search for lower states, in the DFT code, 2 runs (5 atoms): 17 to 24 s each on one H100."]}